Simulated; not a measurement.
{"subject": "Diffusion of W along the (11-22)[1-100] symmetric tilt boundary of Ru (hcp)", "series": ["Solutes and the host's own atoms diffusing along the (11-22)[1-100] symmetric tilt boundary of Ru (hcp), in which the moving element changes", "Diffusion of W along grain boundaries of Ru (hcp), in which the boundary changes", "Diffusion of W along the (11-22)[1-100] symmetric tilt boundary of metals, in which the host changes"], "method": "Plane-wave PAW r²SCAN, at a cutoff of 450 eV, with no spin–orbit coupling, zero-point energy, tunnelling or entropy. The periodic cell has 176 sites and one defect, 10.1 Å from its images. Its size is fixed, as are the atoms at its second boundary, 12.7 Å away. The perfect crystal's cell has 96 sites, and meshes that are about as dense. A learned potential proposed the defect's forms and the hops between them, some of several atoms at once, within about 4.5 Å of the boundary. An optimiser of ours then relaxed on r²SCAN's forces the forms that might be lowest, and the forms and saddles of the lowest routes, aiming at 0.03 eV/Å, on 4 k-points and with a Gaussian smearing of 0.25 eV. Those runs had no spin. It passed by those of the host's hops that the potential, corrected by the case's DFT results, put about 0.3 eV or more under their route's top. Hops in which atoms pass from site to site in a ring round the cell were left out. Each relaxed hop was traced from end to end, in steps that move no atom by more than about 1 Å, so a short one may have no points but its ends and its top. No frequencies were calculated. Each energy is a single point on 25 k-points, with a search for lower electronic states, extrapolated from a smearing of 0.15 eV. There the program solves a few k-points and interpolates to the rest, and the search's trials take a coarser mesh. The other methods are such single points on r²SCAN's deciding structures, on 25 k-points, scaled to their own volume of Ru: PBEsol (360 eV, lengths × 0.9954) and RPBE (360 eV, lengths × 1.0116). Lengths, charges and moments are r²SCAN's. A route is a chain of hops that carries W on without end, at least partly along the named direction, and its migration barrier is its highest point over that defect's lowest form. A guest and its vacancy or extra atom travel together, within about half the cell's width, so routes on which they part are left out. Each activation energy counts from the lowest state in its own cell, so where the boundary binds the mover it can have a higher one than the crystal and still carry more. An activation energy adds the cost of forming that defect from the lowest state of W in the same cell, with the host's atoms taken from or given to the perfect crystal.", "known_errors": "In random cases without a gap, a second search, twice as hard and on another potential, changed the easiest direction's value by 0.03 eV on average (2% of the mean value), and by over 0.1 eV in 4 of 32, and the other direction's by 0.02 eV on average (1% of the mean value), and by over 0.1 eV in 3 of 32. In tests, mostly of metals' grain boundaries, a new search in a cell of about twice the area changed the easiest direction's value by 0.15 eV on average (8% of the mean value), and by over 0.1 eV in 7 of 12, and the other direction's by 0.13 eV on average (6% of the mean value), and by over 0.1 eV in 3 of 11. One ordered boundary or interface at 0 K isn't a real one, which is more disordered and has many routes.", "lab_check": "This sort missed its lab check, of activation energies in metals. Differences between guests in one metal were off by 0.41 eV, or 148% of their measured size. Differences between metals' self-diffusion were off by 0.50 eV, or 54% of their measured size. Most guests' measurements are of the triple product, which includes segregation, and were compared with the route's top over the guest in the perfect crystal. The median of three of our higher-energy boundaries stood for a polycrystal. Each was taken in its easiest direction, though a real polycrystal needs the harder ones too.", "clean_boundary": {"method": "r²SCAN", "crystal": "hcp", "disorientation_deg": 64.8, "energy_J_m2": 0.768, "excess_volume_A": 0.13, "work_of_separation_J_m2": 6.07, "roomiest_hole_radius_A": 2.03, "roomiest_hole_radius_in_the_bulk_A": 1.89, "repeat_in_coincidence_cells": 1, "found_by": "A search of 2,347 trials on interatomic potentials, ranked by the learned PET-MAD, varied the grains' slide, the boundary's number of atoms and its repeat, at the crystal's composition. r²SCAN relaxed the lowest candidates, and this is the lowest of those that ended soundly, or the simplest that ties with it."}, "in_the_perfect_crystal": [{"defect": "W on a site", "searched": {"PET-MAD": {"starts": 5, "forms": 1}, "r²SCAN": {"forms": 1}}, "forms": [{"form": "A", "W": {"neighbours_A": {"Ru": [2.65, 2.65, 2.65, 2.65, 2.65, 2.65, 2.72, 2.72, 2.72, 2.72, 2.72, 2.72]}, "next_atom_beyond_those_A": 3.78, "Voronoi_volume_A3": 13.7, "from_the_nearest_Ru_site_A": 0.0, "Bader_charge_e": 0.91}, "over_the_lowest_form_eV": {"r²SCAN": 0.0}}], "lowest_form_over_the_lowest_state_of_W_here_eV": {"r²SCAN": 0.0, "PBEsol": 0.0, "RPBE": 0.0}}, {"defect": "W in place of Ru, with one Ru vacancy", "searched": {"PET-MAD": {"starts": 40, "forms": 15, "paths": 51}, "r²SCAN": {"forms": 11, "paths": 4, "further_tops_looked_at": 9}}, "forms": [{"form": "A", "W": {"neighbours_A": {"Ru": [2.65, 2.65, 2.65, 2.65, 2.65, 2.65, 2.72, 2.72, 2.72, 2.72, 2.73, 2.74]}, "next_atom_beyond_those_A": 3.77, "Voronoi_volume_A3": 13.7, "from_the_nearest_Ru_site_A": 0.0, "Bader_charge_e": 0.93}, "emptiest_Ru_site_before_it_was_emptied": {"neighbours_A": {"Ru": [2.64, 2.64, 2.64, 2.64, 2.64, 2.64, 2.7, 2.7, 2.7, 2.7, 2.7, 2.7]}, "next_atom_beyond_those_A": 3.78, "Voronoi_volume_A3": 13.5}, "nearest_atom_to_that_site_now_A": 2.61, "W_to_that_A": 5.41, "over_the_lowest_form_eV": {"r²SCAN": 0.0}}, {"form": "B", "W": {"neighbours_A": {"Ru": [2.63, 2.63, 2.64, 2.64, 2.68, 2.68, 2.68, 2.72, 2.72, 2.77, 2.77]}, "next_atom_beyond_those_A": 3.72, "Voronoi_volume_A3": 14.9, "from_the_nearest_Ru_site_A": 0.08, "Bader_charge_e": 0.89}, "emptiest_Ru_site_before_it_was_emptied": {"neighbours_A": {"Ru": [2.64, 2.64, 2.64, 2.64, 2.64, 2.64, 2.7, 2.7, 2.7, 2.7, 2.7, 2.7]}, "next_atom_beyond_those_A": 3.78, "Voronoi_volume_A3": 13.5}, "nearest_atom_to_that_site_now_A": 2.57, "W_to_that_A": 2.57, "over_the_lowest_form_eV": {"r²SCAN": 0.04}}, {"form": "C", "W": {"neighbours_A": {"Ru": [2.65, 2.65, 2.65, 2.65, 2.65, 2.66, 2.71, 2.72, 2.72, 2.72, 2.72, 2.76]}, "next_atom_beyond_those_A": 3.77, "Voronoi_volume_A3": 13.7, "from_the_nearest_Ru_site_A": 0.0, "Bader_charge_e": 0.91}, "emptiest_Ru_site_before_it_was_emptied": {"neighbours_A": {"Ru": [2.64, 2.64, 2.64, 2.64, 2.64, 2.64, 2.7, 2.7, 2.7, 2.7, 2.7, 2.7]}, "next_atom_beyond_those_A": 3.78, "Voronoi_volume_A3": 13.5}, "nearest_atom_to_that_site_now_A": 2.6, "W_to_that_A": 4.65, "over_the_lowest_form_eV": {"r²SCAN": 0.07}}, {"form": "D", "W": {"neighbours_A": {"Ru": [2.65, 2.65, 2.65, 2.65, 2.66, 2.66, 2.72, 2.72, 2.72, 2.72, 2.73, 2.73]}, "next_atom_beyond_those_A": 3.78, "Voronoi_volume_A3": 13.7, "from_the_nearest_Ru_site_A": 0.0, "Bader_charge_e": 0.91}, "emptiest_Ru_site_before_it_was_emptied": {"neighbours_A": {"Ru": [2.64, 2.64, 2.64, 2.64, 2.64, 2.64, 2.7, 2.7, 2.7, 2.7, 2.7, 2.7]}, "next_atom_beyond_those_A": 3.78, "Voronoi_volume_A3": 13.5}, "nearest_atom_to_that_site_now_A": 2.61, "W_to_that_A": 6.02, "over_the_lowest_form_eV": {"r²SCAN": 0.08}}], "lowest_form_over_the_lowest_state_of_W_here_eV": {"r²SCAN": 2.81, "PBEsol": 3.04, "RPBE": 2.64}, "main_hops": [{"hop": 1, "between_forms": ["B", "B"], "atoms_that_move_A": [["W", 2.49]], "W_at_the_top": {"neighbours_A": {"Ru": [2.45, 2.45, 2.45, 2.46]}, "next_atom_beyond_those_A": 2.98, "Voronoi_volume_A3": 17.3, "Bader_charge_e": 0.87}, "top_over_its_two_ends_eV": {"r²SCAN": [1.81, 1.81]}, "top_over_the_lowest_form_eV": {"r²SCAN": 1.85}}, {"hop": 2, "between_forms": ["C", "B"], "atoms_that_move_A": [["Ru", 2.67]], "Ru_at_the_top": {"neighbours_A": {"Ru": [2.4, 2.44, 2.44, 2.54, 2.79, 2.8, 2.83, 2.84]}, "next_atom_beyond_those_A": 3.45, "Voronoi_volume_A3": 16.7, "Bader_charge_e": 0.08}, "top_over_its_two_ends_eV": {"r²SCAN": [2.29, 2.33]}, "top_over_the_lowest_form_eV": {"r²SCAN": 2.37}}, {"hop": 3, "between_forms": ["D", "A"], "atoms_that_move_A": [["Ru", 2.57]], "Ru_at_the_top": {"neighbours_A": {"Ru": [2.45, 2.45, 2.45, 2.45]}, "next_atom_beyond_those_A": 2.94, "Voronoi_volume_A3": 17.2, "Bader_charge_e": 0.08}, "top_over_its_two_ends_eV": {"r²SCAN": [2.3, 2.38]}, "top_over_the_lowest_form_eV": {"r²SCAN": 2.38}}, {"hop": 4, "between_forms": ["D", "C"], "atoms_that_move_A": [["Ru", 2.69]], "Ru_at_the_top": {"neighbours_A": {"Ru": [2.39, 2.44, 2.44, 2.55, 2.8, 2.81, 2.81, 2.82]}, "next_atom_beyond_those_A": 3.47, "Voronoi_volume_A3": 16.7, "Bader_charge_e": 0.09}, "top_over_its_two_ends_eV": {"r²SCAN": [2.38, 2.38]}, "top_over_the_lowest_form_eV": {"r²SCAN": 2.46}}], "lowest_route_in_any_direction": {"hops_in_a_repeat": 14, "repeat_A": 4.26, "highest_hop": 4, "migration_barrier_eV": {"r²SCAN": 2.46, "PBEsol": 2.52, "RPBE": 2.26}}}, {"defect": "W as an interstitial, or on a site beside an interstitial Ru atom", "not_calculated": "The learned potential put this defect's forms, and any routes that it found, over 1 eV above another's."}], "at_the_boundary": [{"defect": "W on a site", "searched": {"PET-MAD": {"starts": 20, "forms": 4}, "r²SCAN": {"forms": 4}}, "forms": [{"form": "A", "W": {"height_A": 0.0, "neighbours_A": {"Ru": [2.66, 2.69, 2.69, 2.69, 2.69, 2.69, 2.74, 2.74, 2.74, 2.75, 2.78, 2.78]}, "next_atom_beyond_those_A": 3.79, "Voronoi_volume_A3": 14.4, "from_the_nearest_Ru_site_A": 0.02, "Bader_charge_e": 0.89}, "over_the_lowest_form_eV": {"r²SCAN": 0.0}}, {"form": "B", "W": {"height_A": 2.32, "neighbours_A": {"Ru": [2.62, 2.66, 2.66, 2.66, 2.67, 2.69, 2.69, 2.7, 2.72, 2.73, 2.74, 2.76]}, "next_atom_beyond_those_A": 3.74, "Voronoi_volume_A3": 13.8, "from_the_nearest_Ru_site_A": 0.01, "Bader_charge_e": 0.9}, "over_the_lowest_form_eV": {"r²SCAN": 0.07}}, {"form": "C", "W": {"height_A": 1.22, "neighbours_A": {"Ru": [2.5, 2.64, 2.65, 2.65, 2.68, 2.69, 2.69, 2.71, 2.71, 2.72, 2.8]}, "next_atom_beyond_those_A": 3.6, "Voronoi_volume_A3": 14.1, "from_the_nearest_Ru_site_A": 0.03, "Bader_charge_e": 0.91}, "over_the_lowest_form_eV": {"r²SCAN": 0.1}}], "lowest_form_over_the_lowest_state_of_W_here_eV": {"r²SCAN": 0.0, "PBEsol": 0.0, "RPBE": 0.0}}, {"defect": "W in place of Ru, with one Ru vacancy", "searched": {"PET-MAD": {"starts": 164, "forms": 136, "paths": 336}, "r²SCAN": {"forms": 29, "paths": 14, "further_tops_looked_at": 8}}, "forms": [{"form": "A", "W": {"height_A": 0.01, "neighbours_A": {"Ru": [2.67, 2.67, 2.68, 2.68, 2.69, 2.72, 2.73, 2.74, 2.74, 2.75, 2.78, 2.8]}, "next_atom_beyond_those_A": 3.8, "Voronoi_volume_A3": 14.5, "from_the_nearest_Ru_site_A": 0.02, "Bader_charge_e": 0.9}, "emptiest_Ru_site_before_it_was_emptied": {"height_A": 1.25, "neighbours_A": {"Ru": [2.5, 2.61, 2.63, 2.65, 2.65, 2.67, 2.67, 2.67, 2.68, 2.75, 2.76]}, "next_atom_beyond_those_A": 3.64, "Voronoi_volume_A3": 13.8}, "nearest_atom_to_that_site_now_A": 2.36, "W_to_that_A": 5.06, "over_the_lowest_form_eV": {"r²SCAN": 0.0}}, {"form": "B", "W": {"height_A": 1.22, "neighbours_A": {"Ru": [2.49, 2.63, 2.64, 2.66, 2.69, 2.69, 2.7, 2.7, 2.72, 2.72, 2.79]}, "next_atom_beyond_those_A": 3.6, "Voronoi_volume_A3": 14.2, "from_the_nearest_Ru_site_A": 0.04, "Bader_charge_e": 0.93}, "emptiest_Ru_site_before_it_was_emptied": {"height_A": 1.25, "neighbours_A": {"Ru": [2.5, 2.61, 2.63, 2.65, 2.65, 2.67, 2.67, 2.67, 2.68, 2.75, 2.76]}, "next_atom_beyond_those_A": 3.64, "Voronoi_volume_A3": 13.8}, "nearest_atom_to_that_site_now_A": 2.36, "W_to_that_A": 5.05, "over_the_lowest_form_eV": {"r²SCAN": 0.04}}, {"form": "C", "W": {"height_A": 1.2, "neighbours_A": {"Ru": [2.48, 2.62, 2.62, 2.64, 2.69, 2.7, 2.74, 2.76, 2.76, 2.8]}, "next_atom_beyond_those_A": 3.44, "Voronoi_volume_A3": 15.5, "from_the_nearest_Ru_site_A": 0.11, "Bader_charge_e": 0.89}, "emptiest_Ru_site_before_it_was_emptied": {"height_A": 1.25, "neighbours_A": {"Ru": [2.5, 2.61, 2.63, 2.65, 2.65, 2.67, 2.67, 2.67, 2.68, 2.75, 2.76]}, "next_atom_beyond_those_A": 3.64, "Voronoi_volume_A3": 13.8}, "nearest_atom_to_that_site_now_A": 2.36, "W_to_that_A": 2.56, "over_the_lowest_form_eV": {"r²SCAN": 0.04}}, {"form": "D", "W": {"height_A": 1.02, "neighbours_A": {"Ru": [2.59, 2.6, 2.63, 2.7, 2.73, 2.74, 2.75, 2.76, 2.81, 2.84]}, "next_atom_beyond_those_A": 3.36, "Voronoi_volume_A3": 16.4, "from_the_nearest_Ru_site_A": 0.24, "Bader_charge_e": 0.89}, "emptiest_Ru_site_before_it_was_emptied": {"height_A": 1.25, "neighbours_A": {"Ru": [2.5, 2.61, 2.63, 2.65, 2.65, 2.67, 2.67, 2.67, 2.68, 2.75, 2.76]}, "next_atom_beyond_those_A": 3.64, "Voronoi_volume_A3": 13.8}, "nearest_atom_to_that_site_now_A": 2.27, "W_to_that_A": 2.27, "over_the_lowest_form_eV": {"r²SCAN": 0.11}}, {"form": "E", "W": {"height_A": 1.25, "neighbours_A": {"Ru": [2.51, 2.61, 2.61, 2.64, 2.66, 2.68, 2.71, 2.72, 2.72, 2.85]}, "next_atom_beyond_those_A": 3.47, "Voronoi_volume_A3": 15.3, "from_the_nearest_Ru_site_A": 0.09, "Bader_charge_e": 0.9}, "emptiest_Ru_site_before_it_was_emptied": {"height_A": 1.25, "neighbours_A": {"Ru": [2.5, 2.61, 2.63, 2.65, 2.65, 2.67, 2.67, 2.67, 2.68, 2.75, 2.76]}, "next_atom_beyond_those_A": 3.64, "Voronoi_volume_A3": 13.8}, "nearest_atom_to_that_site_now_A": 2.36, "W_to_that_A": 2.56, "over_the_lowest_form_eV": {"r²SCAN": 0.11}}, {"form": "F", "W": {"height_A": 0.01, "neighbours_A": {"Ru": [2.6, 2.64, 2.67, 2.7, 2.7, 2.71, 2.73, 2.74, 2.74, 2.79, 2.79]}, "next_atom_beyond_those_A": 3.69, "Voronoi_volume_A3": 15.2, "from_the_nearest_Ru_site_A": 0.06, "Bader_charge_e": 0.85}, "emptiest_Ru_site_before_it_was_emptied": {"height_A": 1.25, "neighbours_A": {"Ru": [2.5, 2.61, 2.63, 2.65, 2.65, 2.67, 2.67, 2.67, 2.68, 2.75, 2.76]}, "next_atom_beyond_those_A": 3.64, "Voronoi_volume_A3": 13.8}, "nearest_atom_to_that_site_now_A": 2.34, "W_to_that_A": 2.7, "over_the_lowest_form_eV": {"r²SCAN": 0.21}}, {"form": "G", "W": {"height_A": 1.22, "neighbours_A": {"Ru": [2.5, 2.63, 2.64, 2.65, 2.67, 2.68, 2.68, 2.69, 2.7, 2.73, 2.78]}, "next_atom_beyond_those_A": 3.63, "Voronoi_volume_A3": 14.0, "from_the_nearest_Ru_site_A": 0.03, "Bader_charge_e": 0.88}, "emptiest_Ru_site_before_it_was_emptied": {"height_A": 1.25, "neighbours_A": {"Ru": [2.5, 2.61, 2.63, 2.65, 2.65, 2.67, 2.67, 2.67, 2.68, 2.75, 2.76]}, "next_atom_beyond_those_A": 3.64, "Voronoi_volume_A3": 13.8}, "nearest_atom_to_that_site_now_A": 2.36, "W_to_that_A": 3.62, "over_the_lowest_form_eV": {"r²SCAN": 0.28}}, {"form": "H", "W": {"height_A": 1.22, "neighbours_A": {"Ru": [2.5, 2.64, 2.64, 2.65, 2.68, 2.69, 2.7, 2.71, 2.71, 2.72, 2.79]}, "next_atom_beyond_those_A": 3.58, "Voronoi_volume_A3": 14.1, "from_the_nearest_Ru_site_A": 0.04, "Bader_charge_e": 0.89}, "emptiest_Ru_site_before_it_was_emptied": {"height_A": 0.0, "neighbours_A": {"Ru": [2.65, 2.65, 2.67, 2.67, 2.69, 2.69, 2.73, 2.73, 2.75, 2.75, 2.76, 2.76]}, "next_atom_beyond_those_A": 3.81, "Voronoi_volume_A3": 14.2}, "nearest_atom_to_that_site_now_A": 2.6, "W_to_that_A": 3.8, "over_the_lowest_form_eV": {"r²SCAN": 0.49}}, {"form": "I", "W": {"height_A": 1.2, "neighbours_A": {"Ru": [2.47, 2.65, 2.65, 2.65, 2.66, 2.69, 2.7, 2.71, 2.74, 2.82]}, "next_atom_beyond_those_A": 3.57, "Voronoi_volume_A3": 15.5, "from_the_nearest_Ru_site_A": 0.07, "Bader_charge_e": 0.88}, "emptiest_Ru_site_before_it_was_emptied": {"height_A": 0.0, "neighbours_A": {"Ru": [2.65, 2.65, 2.67, 2.67, 2.69, 2.69, 2.73, 2.73, 2.75, 2.75, 2.76, 2.76]}, "next_atom_beyond_those_A": 3.81, "Voronoi_volume_A3": 14.2}, "nearest_atom_to_that_site_now_A": 2.58, "W_to_that_A": 2.68, "over_the_lowest_form_eV": {"r²SCAN": 0.63}}], "lowest_form_over_the_lowest_state_of_W_here_eV": {"r²SCAN": 2.24, "PBEsol": 2.43, "RPBE": 2.1}, "main_hops": [{"hop": 1, "between_forms": ["E", "C"], "atoms_that_move_A": [["W", 2.47]], "W_at_the_top": {"height_A": 1.04, "neighbours_A": {"Ru": [2.46, 2.5, 2.54, 2.55, 2.58, 2.82, 2.89]}, "next_atom_beyond_those_A": 3.1, "Voronoi_volume_A3": 16.9, "Bader_charge_e": 0.91}, "top_over_its_two_ends_eV": {"r²SCAN": [0.89, 0.96]}, "top_over_the_lowest_form_eV": {"r²SCAN": 1.0}}, {"hop": 2, "between_forms": ["D", "G"], "atoms_that_move_A": [["Ru", 2.54]], "Ru_at_the_top": {"height_A": 1.06, "neighbours_A": {"Ru": [2.45, 2.54, 2.55, 2.63, 2.73, 2.97, 3.01], "W": [2.5]}, "next_atom_beyond_those_A": 3.15, "Voronoi_volume_A3": 16.7, "Bader_charge_e": -0.05}, "top_over_its_two_ends_eV": {"r²SCAN": [1.3, 1.13]}, "top_over_the_lowest_form_eV": {"r²SCAN": 1.41}}, {"hop": 3, "between_forms": ["I", "F"], "atoms_that_move_A": [["W", 2.63]], "W_at_the_top": {"height_A": 0.62, "neighbours_A": {"Ru": [2.36, 2.46, 2.53, 2.73, 2.76, 2.98]}, "next_atom_beyond_those_A": 3.02, "Voronoi_volume_A3": 17.7, "Bader_charge_e": 0.92}, "top_over_its_two_ends_eV": {"r²SCAN": [1.26, 1.69]}, "top_over_the_lowest_form_eV": {"r²SCAN": 1.89}}, {"hop": 4, "between_forms": ["B", "one that isn't listed"], "atoms_that_move_A": [["Ru", 2.77]], "Ru_at_the_top": {"height_A": 0.69, "neighbours_A": {"Ru": [2.34, 2.46, 2.48]}, "next_atom_beyond_those_A": 2.73, "Voronoi_volume_A3": 17.5, "Bader_charge_e": 0.11}, "top_over_the_lowest_form_eV": {"r²SCAN": 1.92}}, {"hop": 5, "between_forms": ["H", "one that isn't listed"], "atoms_that_move_A": [["Ru", 2.57]], "Ru_at_the_top": {"height_A": 0.0, "neighbours_A": {"Ru": [2.49, 2.49, 2.63, 2.64, 2.66, 2.67, 2.75, 2.77]}, "next_atom_beyond_those_A": 3.53, "Voronoi_volume_A3": 17.5, "Bader_charge_e": 0.06, "moment_muB": 0.56}, "top_over_the_lowest_form_eV": {"r²SCAN": 1.93}}, {"hop": 6, "between_forms": ["H", "I"], "atoms_that_move_A": [["Ru", 2.56]], "Ru_at_the_top": {"height_A": 0.02, "neighbours_A": {"Ru": [2.49, 2.5, 2.7, 2.7, 2.72, 2.72, 2.75], "W": [2.62]}, "next_atom_beyond_those_A": 3.43, "Voronoi_volume_A3": 17.6, "Bader_charge_e": -0.03, "moment_muB": 0.43}, "top_over_its_two_ends_eV": {"r²SCAN": [1.52, 1.38]}, "top_over_the_lowest_form_eV": {"r²SCAN": 2.01}}], "lowest_route_along_[1-100]": {"hops_in_a_repeat": 28, "repeat_A": {"[1-100]": 4.69, "[11-2-3]": 5.05}, "highest_hop": 6, "migration_barrier_eV": {"r²SCAN": 2.01, "PBEsol": 2.12, "RPBE": 1.87}}, "lowest_route_along_[11-2-3]": {"hops_in_a_repeat": 10, "repeat_A": {"[1-100]": 0.0, "[11-2-3]": 5.05}, "highest_hop": 2, "migration_barrier_eV": {"r²SCAN": 1.41, "PBEsol": 1.43, "RPBE": 1.3}}}, {"defect": "W as an interstitial, or on a site beside an interstitial Ru atom", "not_calculated": "The learned potential put this defect's forms, and any routes that it found, over 1 eV above another's."}], "result": {"in the perfect crystal": {"carried_in_r²SCAN_by": "W in place of Ru, with one Ru vacancy", "activation_energy_eV": {"r²SCAN": 5.27, "PBEsol": 5.56, "RPBE": 4.9}}, "along [1-100]": {"carried_in_r²SCAN_by": "W in place of Ru, with one Ru vacancy", "activation_energy_eV": {"r²SCAN": 4.25, "PBEsol": 4.55, "RPBE": 3.97}}, "along [11-2-3]": {"carried_in_r²SCAN_by": "W in place of Ru, with one Ru vacancy", "activation_energy_eV": {"r²SCAN": 3.65, "PBEsol": 3.86, "RPBE": 3.4}}, "segregation_energy_eV_negative_if_bound": {"r²SCAN": -0.16, "PBEsol": -0.18, "RPBE": -0.14}, "easiest_top_over_the_lowest_state_in_the_perfect_crystal_eV": {"r²SCAN": 3.49, "PBEsol": 3.68, "RPBE": 3.25}, "easiest_direction_less_the_perfect_crystal_eV": {"r²SCAN": -1.62, "PBEsol": -1.69, "RPBE": -1.5}, "agreement": "The methods agree on the sign. In r²SCAN, PBEsol and RPBE the activation energy is lower along the boundary. They span 0.19 eV, or 11% of the largest.", "with_the_segregation_energy_counted": {"about": "That difference plus the segregation energy is the change in the activation energy of the flux of W, while it's dilute and in equilibrium with the perfect crystal. A strongly bound one soon fills its sites, and then gains less.", "easiest_direction_less_the_perfect_crystal_eV": {"r²SCAN": -1.78, "PBEsol": -1.87, "RPBE": -1.65}, "agreement": "The methods agree on the sign. In r²SCAN, PBEsol and RPBE that flux has a lower activation energy along the boundary. They span 0.22 eV, or 12% of the largest."}, "log10_rates": {"about": "The common logarithm of (kT/h) exp(−E/kT), per second, with that activation energy as E. The prefactor is assumed, and entropies and correlation are left out, so it may be off by a few powers of ten.", "at_100_C": {"easiest direction": {"r²SCAN": -36.4, "PBEsol": -39.2, "RPBE": -33.0, "spread": 6.2}, "perfect crystal": {"r²SCAN": -58.3, "PBEsol": -62.2, "RPBE": -53.3, "spread": 8.9}}, "at_400_C": {"easiest direction": {"r²SCAN": -14.2, "PBEsol": -15.8, "RPBE": -12.3, "spread": 3.5}, "perfect crystal": {"r²SCAN": -26.3, "PBEsol": -28.5, "RPBE": -23.5, "spread": 5.0}}}}, "structures": {"of": "W in place of Ru, with one Ru vacancy, at the boundary, relaxed in r²SCAN", "cell_A": [[9.3673, 5.0477, 0.0], [0.0, 10.0955, 0.0], [0.0, 0.0, 25.3809]], "boundary_at_z_A": 12.69, "symbols": "Ru Ru Ru Ru Ru Ru Ru Ru Ru Ru Ru Ru Ru Ru Ru Ru Ru Ru Ru Ru Ru Ru Ru Ru Ru Ru Ru Ru Ru Ru Ru Ru Ru Ru Ru Ru Ru Ru Ru Ru Ru Ru Ru Ru Ru Ru Ru Ru Ru Ru Ru Ru Ru Ru Ru Ru Ru Ru Ru Ru Ru Ru Ru Ru Ru Ru Ru Ru Ru Ru Ru Ru Ru Ru Ru Ru Ru Ru Ru Ru Ru Ru Ru Ru Ru Ru Ru Ru Ru Ru Ru Ru Ru Ru Ru Ru Ru Ru Ru Ru Ru Ru Ru Ru Ru Ru Ru Ru Ru Ru Ru Ru Ru Ru Ru Ru Ru Ru Ru Ru Ru Ru Ru Ru Ru Ru Ru Ru Ru Ru Ru Ru Ru Ru Ru Ru Ru Ru Ru Ru Ru Ru Ru Ru Ru Ru Ru Ru Ru Ru Ru Ru Ru Ru Ru Ru Ru Ru Ru Ru Ru Ru Ru Ru Ru Ru Ru Ru Ru Ru Ru Ru Ru Ru W", "lowest_form_A": [[0.76, 2.33, 0.0], [1.58, 4.86, 0.0], [3.11, 3.06, 1.25], [3.92, 0.54, 1.25], [3.11, 3.06, 24.13], [3.92, 0.54, 24.13], [0.76, 7.38, 0.0], [1.58, 9.9, 0.0], [3.11, 8.11, 1.25], [3.92, 5.59, 1.25], [3.11, 8.11, 24.13], [3.92, 5.59, 24.13], [5.45, 7.38, 0.0], [6.26, 9.9, 0.0], [7.79, 8.11, 1.25], [8.6, 5.59, 1.25], [7.79, 8.11, 24.13], [8.6, 5.59, 24.13], [5.45, 12.43, 0.0], [6.26, 14.95, 0.0], [7.79, 13.16, 1.25], [8.6, 10.64, 1.25], [7.79, 13.16, 24.13], [8.6, 10.64, 24.13], [1.58, 1.25, 2.32], [0.76, 3.77, 2.33], [3.91, 1.97, 3.51], [3.12, 4.5, 3.51], [1.56, 2.69, 4.63], [0.78, 0.17, 4.63], [3.91, 3.43, 5.79], [3.12, 0.9, 5.79], [0.78, 1.62, 6.91], [1.57, 4.14, 6.91], [3.12, 2.34, 8.08], [3.91, 4.88, 8.06], [0.79, 3.08, 9.2], [1.55, 0.55, 9.21], [3.94, 1.25, 10.37], [3.12, 3.78, 10.37], [1.56, 1.98, 11.44], [0.78, 4.51, 11.45], [3.09, 0.18, 12.7], [1.55, 1.98, 13.94], [0.77, 4.5, 13.93], [3.1, 3.78, 15.0], [3.92, 1.26, 15.02], [0.77, 3.08, 16.19], [1.56, 0.55, 16.19], [3.12, 2.35, 17.31], [3.9, 4.88, 17.31], [0.78, 1.62, 18.47], [1.56, 4.14, 18.47], [3.9, 3.43, 19.59], [3.12, 0.9, 19.59], [1.56, 2.69, 20.76], [0.78, 0.17, 20.76], [3.91, 1.97, 21.87], [3.12, 4.5, 21.87], [0.76, 3.77, 23.05], [1.58, 1.25, 23.06], [1.58, 6.3, 2.33], [0.76, 8.82, 2.33], [3.91, 7.02, 3.5], [3.12, 9.54, 3.51], [1.56, 7.74, 4.63], [0.78, 5.22, 4.63], [3.91, 8.48, 5.79], [3.12, 5.96, 5.78], [0.78, 6.67, 6.92], [1.57, 9.19, 6.91], [3.13, 7.4, 8.06], [3.91, 9.91, 8.07], [0.78, 8.12, 9.19], [1.59, 5.61, 9.21], [3.92, 6.31, 10.36], [3.12, 8.83, 10.38], [1.57, 7.04, 11.44], [0.76, 9.55, 11.44], [3.94, 7.76, 12.7], [3.11, 5.26, 12.68], [1.57, 7.04, 13.93], [0.75, 9.55, 13.93], [3.1, 8.85, 15.01], [3.9, 6.31, 15.01], [0.77, 8.12, 16.19], [1.56, 5.6, 16.18], [3.12, 7.39, 17.31], [3.91, 9.9, 17.3], [0.78, 6.66, 18.47], [1.56, 9.19, 18.47], [3.91, 8.48, 19.59], [3.12, 5.95, 19.59], [1.56, 7.74, 20.75], [0.78, 5.21, 20.75], [3.91, 7.02, 21.87], [3.12, 9.54, 21.87], [0.76, 8.82, 23.05], [1.58, 6.3, 23.06], [6.26, 6.3, 2.33], [5.45, 8.82, 2.33], [8.59, 7.02, 3.51], [7.8, 9.54, 3.51], [6.25, 7.74, 4.63], [5.47, 5.22, 4.63], [8.59, 8.48, 5.79], [7.81, 5.96, 5.78], [5.46, 6.67, 6.91], [6.24, 9.18, 6.92], [7.81, 7.4, 8.08], [8.59, 9.92, 8.08], [5.49, 8.12, 9.24], [6.26, 5.61, 9.18], [8.59, 6.33, 10.35], [7.77, 8.85, 10.37], [5.48, 9.52, 11.42], [8.6, 7.76, 12.69], [7.8, 5.26, 12.68], [6.23, 7.04, 13.8], [5.45, 9.56, 13.92], [7.77, 8.83, 14.99], [8.6, 6.32, 15.02], [5.47, 8.11, 16.14], [6.25, 5.62, 16.16], [7.8, 7.4, 17.31], [8.58, 9.92, 17.31], [5.46, 6.66, 18.46], [6.24, 9.18, 18.46], [8.59, 8.48, 19.59], [7.8, 5.95, 19.59], [6.24, 7.74, 20.75], [5.46, 5.22, 20.75], [8.59, 7.02, 21.87], [7.8, 9.54, 21.87], [5.44, 8.82, 23.05], [6.26, 6.3, 23.05], [6.26, 11.34, 2.33], [5.45, 13.87, 2.33], [8.59, 12.07, 3.51], [7.8, 14.59, 3.51], [6.25, 12.79, 4.63], [5.47, 10.27, 4.63], [8.59, 13.52, 5.78], [7.81, 10.99, 5.8], [5.47, 11.72, 6.92], [6.25, 14.24, 6.94], [7.81, 12.45, 8.07], [8.59, 14.98, 8.06], [5.46, 13.18, 9.21], [6.26, 10.65, 9.2], [8.61, 11.36, 10.36], [7.79, 13.89, 10.37], [6.26, 12.1, 11.44], [5.52, 14.69, 11.48], [8.6, 12.81, 12.69], [7.79, 10.29, 12.67], [6.26, 12.08, 13.94], [5.47, 14.61, 13.95], [7.79, 13.88, 15.02], [8.61, 11.36, 15.01], [5.46, 13.17, 16.19], [6.25, 10.64, 16.19], [7.8, 12.45, 17.3], [8.58, 14.98, 17.31], [5.46, 11.71, 18.47], [6.24, 14.24, 18.46], [8.59, 13.52, 19.59], [7.8, 11.0, 19.59], [6.24, 12.79, 20.75], [5.46, 10.26, 20.75], [8.59, 12.07, 21.87], [7.8, 14.59, 21.87], [5.45, 13.87, 23.05], [6.26, 11.35, 23.05], [3.94, 2.71, 12.68]], "top_of_the_easiest_route_A": [[0.76, 2.33, 0.0], [1.58, 4.86, 0.0], [3.11, 3.06, 1.25], [3.92, 0.54, 1.25], [3.11, 3.06, 24.13], [3.92, 0.54, 24.13], [0.76, 7.38, 0.0], [1.58, 9.9, 0.0], [3.11, 8.11, 1.25], [3.92, 5.59, 1.25], [3.11, 8.11, 24.13], [3.92, 5.59, 24.13], [5.45, 7.38, 0.0], [6.26, 9.9, 0.0], [7.79, 8.11, 1.25], [8.6, 5.59, 1.25], [7.79, 8.11, 24.13], [8.6, 5.59, 24.13], [5.45, 12.43, 0.0], [6.26, 14.95, 0.0], [7.79, 13.16, 1.25], [8.6, 10.64, 1.25], [7.79, 13.16, 24.13], [8.6, 10.64, 24.13], [1.59, 1.25, 2.33], [0.77, 3.77, 2.33], [3.92, 1.97, 3.51], [3.13, 4.49, 3.51], [1.57, 2.69, 4.63], [0.79, 0.17, 4.63], [3.92, 3.43, 5.79], [3.14, 0.9, 5.79], [0.81, 1.62, 6.92], [1.58, 4.14, 6.91], [3.14, 2.34, 8.08], [3.93, 4.88, 8.06], [0.8, 3.07, 9.2], [1.6, 0.54, 9.24], [3.96, 1.27, 10.34], [3.15, 3.81, 10.36], [0.77, 4.53, 11.44], [3.96, 2.72, 12.67], [3.23, 0.15, 12.62], [0.77, 4.5, 13.95], [3.07, 3.8, 15.0], [3.86, 1.27, 14.99], [0.78, 3.05, 16.13], [1.55, 0.56, 16.22], [3.1, 2.35, 17.3], [3.88, 4.86, 17.3], [0.76, 1.62, 18.47], [1.54, 4.14, 18.45], [3.89, 3.43, 19.59], [3.11, 0.91, 19.6], [1.55, 2.69, 20.75], [0.77, 0.17, 20.76], [3.9, 1.97, 21.87], [3.11, 4.5, 21.87], [0.76, 3.77, 23.05], [1.58, 1.25, 23.06], [1.58, 6.3, 2.32], [0.77, 8.82, 2.33], [3.91, 7.02, 3.5], [3.13, 9.54, 3.51], [1.57, 7.74, 4.63], [0.8, 5.22, 4.63], [3.92, 8.47, 5.78], [3.14, 5.95, 5.79], [0.8, 6.67, 6.92], [1.58, 9.18, 6.91], [3.15, 7.4, 8.07], [3.92, 9.92, 8.07], [0.8, 8.12, 9.2], [1.59, 5.58, 9.19], [3.95, 6.33, 10.37], [3.15, 8.83, 10.36], [1.61, 7.03, 11.43], [0.86, 9.55, 11.64], [3.94, 7.74, 12.69], [3.11, 5.23, 12.71], [1.5, 7.08, 13.89], [1.13, 11.1, 13.75], [3.07, 8.84, 15.0], [3.89, 6.31, 15.02], [0.76, 8.13, 16.19], [1.56, 5.59, 16.18], [3.1, 7.41, 17.31], [3.88, 9.93, 17.32], [0.76, 6.68, 18.44], [1.55, 9.19, 18.47], [3.89, 8.48, 19.6], [3.1, 5.94, 19.58], [1.55, 7.74, 20.75], [0.77, 5.22, 20.75], [3.9, 7.02, 21.87], [3.11, 9.54, 21.87], [0.76, 8.82, 23.06], [1.58, 6.3, 23.05], [6.27, 6.3, 2.32], [5.45, 8.82, 2.33], [8.6, 7.02, 3.51], [7.81, 9.54, 3.51], [6.26, 7.74, 4.63], [5.48, 5.22, 4.63], [8.61, 8.48, 5.79], [7.83, 5.95, 5.79], [5.49, 6.66, 6.91], [6.27, 9.18, 6.91], [7.84, 7.4, 8.07], [8.61, 9.93, 8.07], [5.49, 8.12, 9.19], [6.28, 5.6, 9.19], [8.64, 6.3, 10.4], [7.83, 8.82, 10.38], [6.29, 7.02, 11.46], [5.5, 9.54, 11.43], [8.61, 7.74, 12.72], [7.84, 5.23, 12.72], [6.24, 7.04, 13.94], [5.44, 9.55, 13.94], [7.78, 8.86, 15.03], [8.49, 6.35, 15.12], [5.41, 8.13, 16.18], [6.22, 5.6, 16.2], [7.77, 7.41, 17.35], [8.57, 9.92, 17.31], [5.44, 6.66, 18.48], [6.22, 9.19, 18.46], [8.58, 8.48, 19.6], [7.79, 5.95, 19.6], [6.23, 7.74, 20.76], [5.45, 5.22, 20.75], [8.58, 7.02, 21.88], [7.8, 9.55, 21.87], [5.44, 8.82, 23.05], [6.26, 6.3, 23.05], [6.27, 11.34, 2.33], [5.45, 13.87, 2.33], [8.6, 12.07, 3.51], [7.81, 14.59, 3.51], [6.26, 12.78, 4.63], [5.48, 10.26, 4.63], [8.61, 13.53, 5.78], [7.82, 11.0, 5.79], [5.48, 11.71, 6.91], [6.27, 14.23, 6.91], [7.84, 12.46, 8.07], [8.62, 14.97, 8.09], [5.5, 13.18, 9.19], [6.29, 10.64, 9.18], [8.62, 11.38, 10.35], [7.83, 13.9, 10.39], [6.28, 12.08, 11.44], [5.49, 14.6, 11.46], [8.6, 12.81, 12.72], [7.79, 10.28, 12.68], [6.27, 12.08, 13.93], [5.46, 14.61, 13.94], [7.79, 13.89, 15.04], [8.61, 11.36, 15.01], [5.46, 13.17, 16.17], [6.2, 10.65, 16.18], [7.78, 12.44, 17.31], [8.56, 14.96, 17.32], [5.44, 11.72, 18.47], [6.23, 14.24, 18.47], [8.57, 13.53, 19.6], [7.79, 11.0, 19.6], [6.24, 12.79, 20.76], [5.45, 10.26, 20.76], [8.58, 12.07, 21.87], [7.79, 14.59, 21.88], [5.44, 13.87, 23.06], [6.26, 11.35, 23.06], [1.62, 2.04, 11.52]]}, "run_times": ["search for forms and paths on the learned potential PET-MAD, 17 runs (95 to 176 atoms): 2 to 2,807 s each on 8 vCPUs (AMD EPYC, Intel Xeon).", "search for forms and paths on the learned potential PET-MAD, 2 runs (175 to 177 atoms): 1,818 to 7,294 s each on 16 vCPUs (AMD EPYC, Intel Xeon).", "r²SCAN relaxations of forms, paths and saddles in the DFT code, 52 runs (175 to 176 atoms): 199 to 1,323 s each on 16 vCPUs (AMD EPYC, Intel Xeon).", "r²SCAN single point, with a search for lower electronic states, in the DFT code, 3 runs (176 atoms): 60 to 66 s each on one H100.", "PBEsol stresses of the perfect crystal, for its lattice, in the DFT code (2 atoms): 13 s on 16 vCPUs (AMD EPYC).", "PBEsol single point, with a search for lower electronic states, in the DFT code, 5 runs (175 to 176 atoms): 25 to 37 s each on one H100.", "RPBE stresses of the perfect crystal, for its lattice, in the DFT code (2 atoms): 13 s on 16 vCPUs (AMD EPYC).", "RPBE single point, with a search for lower electronic states, in the DFT code, 6 runs (175 to 176 atoms): 27 to 37 s each on one H100.", "r²SCAN single point, with a search for lower electronic states, in the DFT code, 15 runs (175 atoms): 1,328 to 4,993 s each on 16 vCPUs (AMD EPYC, AMD EPYC 9755, Intel Xeon).", "r²SCAN single point, with a search for lower electronic states, in the DFT code (176 atoms): 61 s on one H200.", "PBEsol single point, with a search for lower electronic states, in the DFT code (176 atoms): 31 s on one H200.", "r²SCAN relaxations of forms, paths and saddles in the DFT code, 18 runs (95 to 96 atoms): 200 to 1,096 s each on 8 vCPUs (AMD EPYC, Intel Xeon).", "r²SCAN single point, with a search for lower electronic states, in the DFT code, 10 runs (95 to 96 atoms): 676 to 2,113 s each on 8 vCPUs (AMD EPYC, AMD EPYC 9755, Intel Xeon).", "PBEsol single point, with a search for lower electronic states, in the DFT code, 5 runs (95 to 96 atoms): 238 to 906 s each on 8 vCPUs (AMD EPYC, Intel Xeon).", "RPBE single point, with a search for lower electronic states, in the DFT code, 5 runs (95 to 96 atoms): 251 to 493 s each on 8 vCPUs (AMD EPYC)."]}